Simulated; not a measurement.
{"formula": "Y2NiAg", "space_group": "P2_1/m", "property": "plasma frequency and Fermi velocity", "method": {"name": "r²SCAN", "program": "The DFT code and BoltzTraP2 26.3.1", "known_error": "In our tests on 28 metals, its plasma frequencies missed the measured ones by 13% in the median and were mostly too high, most of all in the magnets Fe and FeSn, at 1.7 and 2.6 times the measured."}, "notes": ["BoltzTraP2 interpolated the bands from 6580 irreducible k-points. The sums over the Fermi surface are at 300 K, without spin–orbit coupling. The plasma frequency is Drude's, unscreened. All electrons are taken to have one mean free path λ, which isn't calculated. Correlations that make electrons heavier are left out."], "structure": {"cell": {"a": 5.617, "b": 4.499, "c": 7.563, "beta": 110.88}, "sites": [["Y", "2e", 0.2352, 0.25, 0.4251], ["Y", "2e", 0.2087, 0.25, 0.9351], ["Ni", "2e", 0.6506, 0.25, 0.7891], ["Ag", "2e", 0.6631, 0.25, 0.2855]], "relaxed_in": "r²SCAN", "starting_structure": "a guess, made by putting other elements into a known structure and scaling its cell"}, "values": {"plasma_frequency_eV": 3.64, "rms_fermi_velocity_1e5_m_per_s": 4.28, "resistivity_times_mean_free_path_1e-16_ohm_m2": 16.9, "lowest_plasma_frequency_eV": 2.87, "highest_plasma_frequency_eV": 4.18, "resistivity_times_mean_free_path_along_best_axis_1e-16_ohm_m2": 13.1, "resistivity_times_mean_free_path_along_worst_axis_1e-16_ohm_m2": 27.1}, "ground_state": {"method": "r²SCAN", "program": "dft", "energy_above_hull_meV_per_atom": 44, "magnetic_order": "none"}, "notes_on_the_results": {"notes": ["The plasma frequency is 4.18 eV along b, 3.74 at 4° from c and 2.87 at 4° from the normal to the bc plane, with a root mean square of 3.64. On their own k-mesh, these sums have 0.62 states per eV and atom at the Fermi level.", "The resistivity times λ is 13.1 × 10⁻¹⁶ Ω m² along b, 15.5 at 5° from c and 27.1 at 5° from the normal to the bc plane, with a harmonic mean of 16.9."]}, "run_times": {"this_property": ["r²SCAN single point with band energies, 13 runs (8 atoms, 270 k-points): from 9 s (bands at 320 k-points) to 41 s (bands at 1,645 k-points) on 16 vCPUs, summing to 4.8 min.", "BoltzTraP2, band interpolation and Boltzmann transport, 4 runs (8 atoms, 6 bands): from 3 s (126 irreducible k-points) to 27 s (2,392 irreducible k-points) on 4 vCPUs (AMD EPYC), summing to 39 s.", "BoltzTraP2, band interpolation and Boltzmann transport (8 atoms, 6 bands, 6,580 irreducible k-points): 99 s on 32 vCPUs (Intel Xeon).", "Together these used 2.2 vCPU-hours."]}}